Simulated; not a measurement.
{"material": "P6₃/mmc Ti₂GaN(0001) on R-3 ZnTiO₃(0001)", "family": "metals on semiconductors and insulators", "design": {"substrate": "ZnTiO3", "film": "Ti2GaN", "fit": 1}, "method": "One abrupt interface between two stoichiometric slabs in vacuum, at 0 K, with the film strained to the substrate. Indices are on the axes of each space group's standard setting. Each crystal was relaxed beforehand in r²SCAN+rVV10 in VASP. The learned potential PET-MAD ranked its faces and endings, and with D3 chose the arrangement, and but for magnetic metals and some other magnets set the film's thinning and inner displacements and each slab's far face, which DFT holds as they are. r²SCAN+rVV10 in our DFT code (PAW, 480 eV, dipole correction) relaxed up to 6 Å on each side of the interface, and the same atoms of each slab alone, for up to three pairs of endings. The values are those of the pair with the highest work of separation less the cost of its two cuts, which is the potential's less what the bare slabs gain in DFT. Band edges are those of the unstrained bulk crystals in HSE06, plus any spin–orbit shift from r²SCAN in VASP, lined up by the atoms' potentials in each slab's middle, and followed to the interface along any field there.", "check_against_measurements": {"summary": "The barriers were compared with published measurements on 249 pairs, whatever face was measured and with a pair's two barriers related by its measured gap, and were 0.45 eV off for electrons and 0.53 for holes (root mean square), with the largest misses on wide gaps. Their differences between two substrates under one metal beat predicting none, though for electrons only narrowly without the gaps of over 5 eV, but those between two metals on one substrate didn't: they were 0.44 eV off against 0.38, though 70% of those measured at 0.2 eV or more had the right sign. The works were compared with those of 62 pairs, mostly from liquid drops on ceramics or glass and then raised by 28% (the median by which the solid metals' calculated surface energies exceed their liquids' measured surface tensions), and were 0.76 J/m² too high on average, most of all on nitrides, SiC and diamond, and their differences were worse than predicting none (1.04 against 0.54 J/m²). The dipole is unchecked. Where two metals' barriers were calculated to differ by 0.65 eV or more, the measured difference was typically a third of that, so a ranking of metals is the calculation's, and may not hold in real contacts. The 25 electron barriers that were calculated at 0.6 eV or less, with 1.5 eV or more for holes, were 0.5 eV too low on average. About a fifth of the library was added after this comparison: most of its magnets, ordered alloys and semimetals, every crystal of over 24 atoms, and those with Pr, Nd or a noble gas. Eleven electron barriers with those metals, seven of them Cr's, were then 0.77 eV off, or 0.43 without Cr on BN, which was 2.2 eV too low. Three more were stopped unfinished.", "properties": {"electron barrier": {"bar": "missed, with an error in a change of substrate of 0.63 eV, against a bar of 0.40 and 1.31 for predicting no change", "least_change_taken_as_resolved": "0.65 eV"}, "hole barrier": {"bar": "missed, with an error in a change of substrate of 0.80 eV, against a bar of 0.40 and 1.71 for predicting no change", "least_change_taken_as_resolved": "0.8 eV"}}, "failed": {"a barrier's change between two metals on one substrate": "an error of 0.44 eV, against a bar of 0.40 and 0.38 for predicting no change", "work of separation": "an error in a change of 1.04 J/m², against a bar of 0.45 and 0.54 for predicting no change"}}, "known_limit": "Against measurements of liquid metals on crystals with a gap, this method's works of separation did worse than predicting no change. They are those of ideal, clean faces, and can be many times the measured ones, above all on diamond, SiC and nitrides. Our DFT code often warns that a k-mesh, which is shifted off Γ, lacks the crystal's symmetry. For 107 bulk crystals with that warning, the HSE06 gaps were within 0.1 eV of VASP's. Its effect on the slabs is untested.", "warnings": ["Nothing tests how far the two crystals would react in time, or whether this interface could be grown. Other faces, endings or oxygen contents can give very different values."], "substrate": {"formula": "ZnTiO3", "space_group": "R-3", "lattice_lengths_A": [5.069, 5.069, 13.822], "face": "(0001)", "cells_in_the_ending": 1, "outer_planes_before_relaxing": "Zn, O₃ at 0.8 Å, Ti at 1.6 Å, Ti at 2.2 Å", "on_the_relaxed_bare_face": "each element's outermost atom lies at a depth of 0.0 Å for Zn, 0.2 Å for O and 1.1 Å for Ti", "hse06_gap_eV": 4.76, "r2scan_rvv10_gap_without_spin_orbit_coupling_eV": 3.45, "spin_orbit_coupling_included": true, "bare_ionisation_energy_eV": 7.42, "bare_electron_affinity_eV": 2.66}, "film": {"formula": "Ti2GaN", "space_group": "P6_3/mmc", "lattice_lengths_A": [2.993, 2.993, 13.243], "face": "(0001)", "cells_in_the_ending": 1, "outer_planes_before_relaxing": "Ti, N at 1.2 Å, Ti at 2.3 Å", "on_the_relaxed_bare_face": "each element's outermost atom lies at a depth of 0.0 Å for Ti, 1.2 Å for N and 4.5 Å for Ga", "note": "The lattice lengths are the unstrained crystal's, and the bare levels the strained film's.", "bare_work_function_eV": 4.86}, "fit": "3 cells of Ti₂GaN(0001) on 1 of ZnTiO₃(0001), with [01-10] along [1-210], in 22.3 Å² and 64 atoms; the film is strained by −2.2% and −2.2% in the plane and +1.3% along its normal", "values": {"electron_barrier_eV": 0.67, "hole_barrier_eV": 4.09, "work_of_separation_J_per_m2": 2.77, "shortest_distance_across_A": 2.09, "interface_dipole_eV": 1.53}, "standard_errors": {}, "definitions": {"electron_barrier_eV": "The substrate's conduction edge less the Fermi level.", "hole_barrier_eV": "The Fermi level less the substrate's valence edge.", "work_of_separation_J_per_m2": "The energy to part the interface into two relaxed slabs, with the film still strained.", "shortest_distance_across_A": "The shortest distance between an atom of the substrate and one of the film.", "interface_dipole_eV": "How far joining raises the film's levels against the substrate's, from where a common vacuum level puts them."}, "search": ["the learned potential PET-MAD, with D3's dispersion, relaxed 32 placings of 2 pairs of endings, and has a work of separation of 3.48 J/m² for this one", "ZnTiO₃ ends, before relaxing and in one cell of its face, in Zn, O₃ at 0.8 Å, Ti at 1.6 Å, Ti at 2.2 Å", "Ti₂GaN ends, before relaxing and in one cell of its face, in Ti, N at 1.2 Å, Ti at 2.3 Å"], "other_endings": [], "bonding": "shortest distance across 2.09 Å (Ti–O, the film's atom first); contacts within 1.17 times their covalent radii and 0.7 Å of both atoms' shortest: Ti–O 13.5 per nm² at 2.09 Å, Ti–Zn 13.5 per nm² at 2.59 Å", "structure": {"cell_A": [[5.069, 0.0, 0.0], [-2.535, 4.39, 0.0], [0.0, 0.0, 43.2]], "symbols": "Zn O O O Ti Ti O O O Zn Zn O O O Ti Ti O O O Zn Zn O O O Ti Ti O O O Zn Zn O O O Ti Ti O O O Zn Ga Ti N Ti Ga Ti N Ti Ga Ti N Ti Ga Ti N Ti Ga Ti N Ti Ga Ti N Ti", "substrate_atoms": 40, "positions_from_the_learned_potential_A": [[2.53, 4.39, 6.83], [3.21, 0.05, 7.06], [3.42, 2.76, 7.06], [0.97, 1.58, 7.06], [-0.0, 2.92, 7.89], [2.53, 1.46, 8.37], [-0.72, 4.33, 9.24], [-0.86, 1.6, 9.24], [1.57, 2.84, 9.24], [2.53, 4.39, 10.1], [-0.0, 2.93, 10.82], [3.23, 3.0, 11.66], [0.85, 1.3, 11.66], [3.52, 0.09, 11.66], [2.53, 1.46, 12.48], [-0.0, 0.0, 13.04], [1.83, 2.85, 13.85], [1.68, 0.16, 13.85], [4.09, 1.38, 13.85], [-0.0, 2.93, 14.69], [2.53, 1.46, 15.44], [0.7, 1.54, 16.27], [0.85, 4.23, 16.27], [-1.55, 3.01, 16.27], [-0.0, 0.0, 17.08], [-0.0, 2.93, 17.65], [-0.7, 1.39, 18.46], [1.68, 3.09, 18.46], [-0.98, 4.3, 18.46], [2.53, 1.46, 19.21], [0.0, 0.0, 19.96], [3.28, 0.07, 20.92], [3.37, 2.81, 20.92], [0.95, 1.52, 20.91], [0.0, 2.93, 21.74], [2.54, 1.46, 22.14], [-0.62, 4.31, 23.12], [-0.89, 1.7, 23.12], [1.51, 2.77, 23.12], [0.0, 0.0, 23.25], [0.01, 0.0, 36.37], [-0.84, 1.47, 34.19], [0.85, 1.47, 33.02], [0.0, 0.01, 31.84], [-0.84, 1.47, 29.69], [0.0, 0.0, 27.52], [0.84, 1.46, 26.36], [4.21, 1.49, 25.18], [2.55, 1.46, 36.37], [1.7, 2.93, 34.19], [-1.69, 2.93, 33.02], [2.54, 1.47, 31.84], [1.7, 2.93, 29.69], [2.54, 1.47, 27.53], [-1.69, 2.94, 26.36], [1.69, 2.9, 25.18], [0.01, 2.93, 36.37], [1.7, 0.0, 34.19], [3.38, 0.0, 33.02], [0.0, 2.93, 31.84], [1.7, 0.01, 29.69], [0.0, 2.93, 27.53], [3.4, 0.0, 26.36], [1.72, 0.01, 25.17]], "relaxed_positions_A": [[2.53, 4.39, 6.83], [3.21, 0.05, 7.06], [3.42, 2.76, 7.06], [0.97, 1.58, 7.06], [-0.0, 2.92, 7.89], [2.53, 1.46, 8.37], [-0.72, 4.33, 9.24], [-0.86, 1.6, 9.24], [1.57, 2.84, 9.24], [2.53, 4.39, 10.1], [-0.0, 2.93, 10.82], [3.23, 3.0, 11.66], [0.85, 1.3, 11.66], [3.52, 0.09, 11.66], [2.53, 1.46, 12.48], [0.0, 0.0, 13.04], [1.83, 2.85, 13.85], [1.68, 0.16, 13.85], [4.09, 1.38, 13.85], [0.0, 2.93, 14.69], [2.53, 1.46, 15.44], [0.7, 1.54, 16.27], [0.85, 4.23, 16.27], [-1.55, 3.01, 16.27], [0.0, 0.0, 17.08], [0.0, 2.93, 17.65], [-0.7, 1.39, 18.46], [1.68, 3.09, 18.46], [-0.98, 4.3, 18.46], [2.54, 1.46, 19.34], [0.0, 0.0, 19.99], [3.28, 0.09, 20.9], [3.35, 2.8, 20.9], [0.97, 1.5, 20.9], [0.0, 2.93, 21.66], [2.54, 1.47, 22.31], [-0.63, 4.25, 23.09], [-0.83, 1.72, 23.09], [1.46, 2.82, 23.09], [0.0, 0.0, 23.23], [0.01, -0.0, 36.38], [-0.84, 1.47, 34.2], [0.85, 1.47, 33.03], [0.0, 0.0, 31.85], [-0.84, 1.47, 29.7], [0.0, 0.0, 27.5], [0.84, 1.45, 26.34], [4.19, 1.48, 25.16], [2.55, 1.46, 36.38], [1.7, 2.93, 34.2], [-1.69, 2.93, 33.03], [2.54, 1.47, 31.85], [1.7, 2.93, 29.7], [2.54, 1.47, 27.51], [-1.69, 2.94, 26.34], [1.7, 2.89, 25.16], [0.01, 2.93, 36.38], [1.7, 0.0, 34.2], [3.38, 0.0, 33.03], [0.0, 2.93, 31.85], [1.7, 0.01, 29.7], [0.0, 2.93, 27.51], [3.4, -0.0, 26.34], [1.72, 0.02, 25.16]], "largest_force_eV_per_A": 0.032}, "run_times": ["structure search with the learned potential PET-MAD and D3 (64 atoms): 165 s on 16 vCPUs (AMD EPYC).", "r²SCAN+rVV10 potentials and edges of a bulk crystal in our DFT code (10 atoms): 10 s on 16 vCPUs (AMD EPYC).", "HSE06 band edges of a bulk crystal in our DFT code (10 atoms): 10 s on 16 vCPUs (AMD EPYC).", "r²SCAN+rVV10 relaxation of a slab in our DFT code, 3 runs (24 to 64 atoms): 61 to 148 s each on 16 vCPUs (Intel Xeon).", "r²SCAN+rVV10 single point of a slab in our DFT code, 3 runs (24 to 64 atoms): 38 to 144 s each on 16 vCPUs (Intel Xeon)."]}